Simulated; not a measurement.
{"series": "Vacancies, alone or with a guest, diffusing along the Σ5 (310)[001] symmetric tilt boundary of RhAl (CsCl type)", "what_changes": "the moving element", "about": "These values are gathered from the members' own records, and the series may have further members that aren't given here. A pair of members is compared in the methods that have both. The methods disagree on it if two put it in opposite orders, each by more than any stated margin, and it's otherwise too close to tell if one is within that margin. Signs are counted likewise. A percentage is null where the mean size is within the margin. Agreement between methods doesn't show that they're right.", "quantities": [{"quantity": "migration barrier in the easiest direction, in eV", "methods_and_checks": [{"for": ["Mg in place of Al, with one Al vacancy", "Mg in place of Rh, with one Rh vacancy", "the Al vacancy", "Si in place of Al, with one Al vacancy", "Si in place of Rh, with one Rh vacancy", "P in place of Al, with one Al vacancy", "P in place of Rh, with one Rh vacancy", "S in place of Al, with one Al vacancy", "S in place of Rh, with one Rh vacancy", "Cl in place of Al, with one Al vacancy", "Cl in place of Rh, with one Rh vacancy", "Ti in place of Al, with one Al vacancy", "Ti in place of Rh, with one Rh vacancy", "Ni in place of Al, with one Al vacancy", "Ni in place of Rh, with one Rh vacancy", "Cu in place of Al, with one Al vacancy", "Cu in place of Rh, with one Rh vacancy", "Zn in place of Al, with one Al vacancy", "Zn in place of Rh, with one Rh vacancy", "Ge in place of Al, with one Al vacancy", "Ge in place of Rh, with one Rh vacancy", "Zr in place of Al, with one Al vacancy", "Zr in place of Rh, with one Rh vacancy", "Nb in place of Al, with one Al vacancy", "Nb in place of Rh, with one Rh vacancy", "Mo in place of Al, with one Al vacancy", "Mo in place of Rh, with one Rh vacancy", "Ru in place of Al, with one Al vacancy", "Ru in place of Rh, with one Rh vacancy", "the Rh vacancy", "Pd in place of Rh, with one Rh vacancy", "Ag in place of Al, with one Al vacancy", "Ag in place of Rh, with one Rh vacancy", "In in place of Al, with one Al vacancy", "In in place of Rh, with one Rh vacancy", "Sn in place of Al, with one Al vacancy", "Sn in place of Rh, with one Rh vacancy", "Ta in place of Al, with one Al vacancy", "Ta in place of Rh, with one Rh vacancy", "W in place of Al, with one Al vacancy", "W in place of Rh, with one Rh vacancy"], "about": "r²SCAN forms and saddles in the DFT code, from a learned potential's search, with the other methods as single points on those structures, scaled to their own lattices. They're at 0 K, with one defect in a small periodic cell. Each migration barrier counts from the lowest state in its own cell, so a boundary that binds the mover can have a higher one than the crystal and still carry more. A migration barrier leaves out the cost of forming the defect. Antisites weren't sought beside a guest, while one of the host's own defects stands for any small group that was found with that atom less or more. Too few measurements could be compared to pass or fail our migration barriers in conducting compounds. Such measurements disagree widely, and a film may have open gaps between its grains."}, {"for": ["Cr in place of Al, with one Al vacancy", "Cr in place of Rh, with one Rh vacancy", "Mn in place of Al, with one Al vacancy", "Mn in place of Rh, with one Rh vacancy", "Co in place of Al, with one Al vacancy", "Co in place of Rh, with one Rh vacancy"], "about": "r²SCAN forms and saddles in the DFT code, from a learned potential's search, with the other methods as single points on those structures, scaled to their own lattices. They're at 0 K, with one defect in a small periodic cell. Each migration barrier counts from the lowest state in its own cell, so a boundary that binds the mover can have a higher one than the crystal and still carry more. A migration barrier leaves out the cost of forming the defect. Antisites weren't sought beside a guest, while one of the host's own defects stands for any small group that was found with that atom less or more. Too few measurements could be compared to pass or fail our migration barriers in conducting compounds. Such measurements disagree widely, and a film may have open gaps between its grains."}], "members": [{"member": "Mg in place of Al, with one Al vacancy", "r²SCAN": 1.68, "PBEsol": 1.66, "RPBE": 1.56}, {"member": "Mg in place of Rh, with one Rh vacancy", "r²SCAN": 2.08, "PBEsol": 2.11, "RPBE": 1.86}, {"member": "the Al vacancy", "r²SCAN": 1.06, "PBEsol": 1.05, "RPBE": 0.95}, {"member": "Si in place of Al, with one Al vacancy", "r²SCAN": 1.35, "PBEsol": 1.32, "RPBE": 1.21}, {"member": "Si in place of Rh, with one Rh vacancy", "r²SCAN": 1.67, "PBEsol": 1.49, "RPBE": 1.42}, {"member": "P in place of Al, with one Al vacancy", "r²SCAN": 1.63, "PBEsol": 1.57, "RPBE": 1.43}, {"member": "P in place of Rh, with one Rh vacancy", "r²SCAN": 2.03, "PBEsol": 1.94, "RPBE": 1.77}, {"member": "S in place of Al, with one Al vacancy", "r²SCAN": 1.65, "PBEsol": 1.6, "RPBE": 1.44}, {"member": "S in place of Rh, with one Rh vacancy", "r²SCAN": 2.07, "PBEsol": 1.95, "RPBE": 1.81}, {"member": "Cl in place of Al, with one Al vacancy", "r²SCAN": 1.74, "PBEsol": 1.73, "RPBE": 1.43}, {"member": "Cl in place of Rh, with one Rh vacancy", "r²SCAN": 2.13, "PBEsol": 2.07, "RPBE": 1.91}, {"member": "Ti in place of Al, with one Al vacancy", "r²SCAN": 1.88, "PBEsol": 1.83, "RPBE": 1.7}, {"member": "Ti in place of Rh, with one Rh vacancy", "r²SCAN": 1.52, "PBEsol": 1.51, "RPBE": 1.32}, {"member": "Cr in place of Al, with one Al vacancy", "r²SCAN": 1.36, "PBEsol": 1.22, "RPBE": 1.2}, {"member": "Cr in place of Rh, with one Rh vacancy", "r²SCAN": 1.96, "PBEsol": 1.82, "RPBE": 1.67}, {"member": "Mn in place of Al, with one Al vacancy", "r²SCAN": 1.33, "PBEsol": 1.17, "RPBE": 1.14}, {"member": "Mn in place of Rh, with one Rh vacancy", "r²SCAN": 1.84, "PBEsol": 1.79, "RPBE": 1.58}, {"member": "Co in place of Al, with one Al vacancy", "r²SCAN": 1.23, "PBEsol": 1.4, "RPBE": 1.19}, {"member": "Co in place of Rh, with one Rh vacancy", "r²SCAN": 1.98, "PBEsol": 2.13, "RPBE": 1.84}, {"member": "Ni in place of Al, with one Al vacancy", "r²SCAN": 1.43, "PBEsol": 1.52, "RPBE": 1.33}, {"member": "Ni in place of Rh, with one Rh vacancy", "r²SCAN": 2.18, "PBEsol": 2.18, "RPBE": 1.91}, {"member": "Cu in place of Al, with one Al vacancy", "r²SCAN": 1.32, "PBEsol": 1.33, "RPBE": 1.15}, {"member": "Cu in place of Rh, with one Rh vacancy", "r²SCAN": 2.13, "PBEsol": 2.11, "RPBE": 1.84}, {"member": "Zn in place of Al, with one Al vacancy", "r²SCAN": 1.09, "PBEsol": 1.1, "RPBE": 0.95}, {"member": "Zn in place of Rh, with one Rh vacancy", "r²SCAN": 1.61, "PBEsol": 1.55, "RPBE": 1.35}, {"member": "Ge in place of Al, with one Al vacancy", "r²SCAN": 1.32, "PBEsol": 1.28, "RPBE": 1.16}, {"member": "Ge in place of Rh, with one Rh vacancy", "r²SCAN": 1.36, "PBEsol": 1.35, "RPBE": 1.17}, {"member": "Zr in place of Al, with one Al vacancy", "r²SCAN": 2.79, "PBEsol": 2.73, "RPBE": 2.49}, {"member": "Zr in place of Rh, with one Rh vacancy", "r²SCAN": 2.12, "PBEsol": 2.06, "RPBE": 1.82}, {"member": "Nb in place of Al, with one Al vacancy", "r²SCAN": 2.31, "PBEsol": 2.28, "RPBE": 2.05}, {"member": "Nb in place of Rh, with one Rh vacancy", "r²SCAN": 1.82, "PBEsol": 1.74, "RPBE": 1.62}, {"member": "Mo in place of Al, with one Al vacancy", "note": "For Mo in place of Al, with one Al vacancy, at the boundary: the final single point at its lowest form is magnetic, which lowers it by 0.17 eV in r²SCAN and 0.05 eV in RPBE, and it wasn't relaxed in that state.", "r²SCAN": 1.78, "PBEsol": 1.57, "RPBE": 1.47}, {"member": "Mo in place of Rh, with one Rh vacancy", "r²SCAN": 2.12, "PBEsol": 2.05, "RPBE": 1.88}, {"member": "Ru in place of Al, with one Al vacancy", "note": "For Ru in place of Al, with one Al vacancy, at the boundary: the final single point at its highest point along [001] is magnetic, which lowers it by 0.05 eV in r²SCAN, and it wasn't relaxed in that state.", "r²SCAN": 0.76, "PBEsol": 0.73, "RPBE": 0.68}, {"member": "Ru in place of Rh, with one Rh vacancy", "r²SCAN": 2.57, "PBEsol": 2.46, "RPBE": 2.27}, {"member": "the Rh vacancy", "r²SCAN": 1.91, "PBEsol": 1.88, "RPBE": 1.67}, {"member": "Pd in place of Rh, with one Rh vacancy", "r²SCAN": 1.98, "PBEsol": 1.95, "RPBE": 1.74}, {"member": "Ag in place of Al, with one Al vacancy", "r²SCAN": 1.3, "PBEsol": 1.19, "RPBE": 1.2}, {"member": "Ag in place of Rh, with one Rh vacancy", "r²SCAN": 2.11, "PBEsol": 2.1, "RPBE": 1.93}, {"member": "In in place of Al, with one Al vacancy", "r²SCAN": 2.01, "PBEsol": 1.93, "RPBE": 1.86}, {"member": "In in place of Rh, with one Rh vacancy", "r²SCAN": 2.06, "PBEsol": 2.1, "RPBE": 1.89}, {"member": "Sn in place of Al, with one Al vacancy", "r²SCAN": 2.04, "PBEsol": 1.98, "RPBE": 1.87}, {"member": "Sn in place of Rh, with one Rh vacancy", "r²SCAN": 2.02, "PBEsol": 2.09, "RPBE": 1.86}, {"member": "Ta in place of Al, with one Al vacancy", "r²SCAN": 2.49, "PBEsol": 2.47, "RPBE": 2.23}, {"member": "Ta in place of Rh, with one Rh vacancy", "r²SCAN": 1.79, "PBEsol": 1.68, "RPBE": 1.56}, {"member": "W in place of Al, with one Al vacancy", "note": "For W in place of Al, with one Al vacancy, at the boundary: the final single point at its highest point along [001] is magnetic, which lowers it by 0.09 eV in r²SCAN, and it wasn't relaxed in that state.", "r²SCAN": 1.83, "PBEsol": 1.95, "RPBE": 1.71}, {"member": "W in place of Rh, with one Rh vacancy", "r²SCAN": 2.14, "PBEsol": 2.03, "RPBE": 1.86}], "agreement": {"margin": 0.05, "PBEsol against r²SCAN": {"on_each_member's_sign": {"agree": 47, "disagree": 0}, "on_each_pair's_order": {"agree": 922, "disagree": 19, "too_close_to_tell": 140}, "mean_difference": -0.0389, "mean_absolute_difference_as_percent_of_the_mean_size": 3.8, "mean_absolute_difference_in_changes_between_members_as_percent_of_their_mean_size": 18.1}, "RPBE against r²SCAN": {"on_each_member's_sign": {"agree": 47, "disagree": 0}, "on_each_pair's_order": {"agree": 911, "disagree": 3, "too_close_to_tell": 167}, "mean_difference": -0.205, "mean_absolute_difference_as_percent_of_the_mean_size": 11.4, "mean_absolute_difference_in_changes_between_members_as_percent_of_their_mean_size": 16.8}}}, {"quantity": "segregation energy of the lowest state, in eV (negative where it's bound)"}, {"quantity": "migration barrier in the easiest direction less the perfect crystal's, in eV"}, {"quantity": "activation energy of that mover's dilute flux in the easiest direction less the perfect crystal's, in eV (with the segregation energy counted)"}]}